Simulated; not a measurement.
{"formula": "ZnGa8", "space_group": "I4/mmm", "property": "plasma frequency and Fermi velocity", "method": {"name": "r²SCAN", "program": "The DFT code and BoltzTraP2 26.3.1", "known_error": "In our tests on 28 metals, its plasma frequencies missed the measured ones by 13% in the median and were mostly too high, most of all in the magnets Fe and FeSn, at 1.7 and 2.6 times the measured."}, "notes": ["BoltzTraP2 interpolated the bands from 16445 irreducible k-points. The sums over the Fermi surface are at 300 K, without spin–orbit coupling. The plasma frequency is Drude's, unscreened. All electrons are taken to have one mean free path λ, which isn't calculated. Correlations that make electrons heavier are left out."], "structure": {"cell": {"a": 8.733, "c": 4.11}, "sites": [["Zn", "2a", 0, 0, 0], ["Ga", "8h", 0.3366, 0.3366, 0], ["Ga", "8i", 0.33, 0, 0]], "relaxed_in": "r²SCAN", "starting_structure": "a guess, made by putting other elements into a known structure and scaling its cell"}, "values": {"plasma_frequency_eV": 10.45, "rms_fermi_velocity_1e5_m_per_s": 14.8, "resistivity_times_mean_free_path_1e-16_ohm_m2": 7.07, "lowest_plasma_frequency_eV": 10.44, "highest_plasma_frequency_eV": 10.45, "resistivity_times_mean_free_path_along_best_axis_1e-16_ohm_m2": 7.06, "resistivity_times_mean_free_path_along_worst_axis_1e-16_ohm_m2": 7.08}, "ground_state": {"method": "r²SCAN", "program": "dft", "energy_above_hull_meV_per_atom": 134, "magnetic_order": "none"}, "notes_on_the_results": {"notes": ["The plasma frequency is 10.45 eV in the ab plane and 10.44 along c, with a root mean square of 10.45. On their own k-mesh, these sums have 0.33 states per eV and atom at the Fermi level.", "The resistivity times λ is 7.06 × 10⁻¹⁶ Ω m² in the ab plane and 7.08 along c, with a harmonic mean of 7.07."]}, "run_times": {"this_property": ["r²SCAN single point with band energies (9 atoms, 320 k-points, bands at 78 k-points): 14 s on 4 vCPUs (AMD EPYC).", "r²SCAN single point with band energies, 23 runs (9 atoms, 320 k-points): from 8 s (bands at 134 k-points) to 37 s (bands at 1,827 k-points) on 16 vCPUs (AMD EPYC), summing to 8.1 min.", "BoltzTraP2, band interpolation and Boltzmann transport, 5 runs (9 atoms, 8 bands): from 21 s (134 irreducible k-points) to 50 s (2,112 irreducible k-points) on 4 vCPUs (AMD EPYC), summing to 2.4 min.", "BoltzTraP2, band interpolation and Boltzmann transport, 2 runs (9 atoms, 8 bands): 2.9 min (5,832 irreducible k-points) and 25 min (16,445 irreducible k-points) on 32 vCPUs.", "Together these used 17 vCPU-hours."]}}